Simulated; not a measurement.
{"property": "nucleation of a metal on a surface: a small cluster, flat against heaped", "metal": "Al", "atoms": 5, "substrate": "monolayer WSe₂", "series": ["Al clusters on monolayer WSe₂, by the number of atoms", "Clusters of 5 atoms on monolayer WSe₂, by the metal", "Clusters of 5 Al atoms, by the substrate"], "slab": "It's one free-standing layer. Its cell has 48 atoms.", "method": "Plane-wave PAW DFT, with a dipole correction, a 2×2 k-mesh and 0.03 eV of Gaussian smearing, from which the energies are extrapolated to none. r²SCAN+rVV10 (cutoff 450 eV) chose the structures. PBEsol (420 eV) and rev-vdW-DF2 (420 eV) relaxed those again wherever they give a value, with no wider search. Each of these has its own lattice constant. In the DFT code each final energy had a search for lower electronic states with collinear spins, which doesn't try every magnetic order. There is no spin–orbit, zero-point or thermal term, and no vibrations were calculated. The free atom is in each method's lowest state, which needn't be the real atom's.", "search": "The learned potentials PET-MAD-S v1.6.0 and PET-OMat-S v1.0.0 (with D3) and a third one relaxed 470 random, grown and altered starts, and any that split or came within 4.3 Å of its periodic image was dropped. r²SCAN+rVV10 at 450 eV on a 1×1 k-mesh shifted off Γ began to relax 22 of their low structures, and went on with 8, of which 3 had the full settings. A potential also chose some of the relaxations' steps, but every structure here ends on DFT's own forces (at most 0.06 eV/Å, or 0.08 in the other relaxed methods).", "definitions": "A cluster is heaped if an atom sits on top of others, or stands over 1.2 Å above one and clearly further from the slab, so an upright one counts. Any other is called flat, and can be tilted, puckered or even three-dimensional. Either may be a saddle. One under which a bond of the slab has parted counts apart, as reacted. Reactions, alloying and defects weren't searched for. But for their difference, the energies are of the lower of flat and heaped, and a positive binding is a gain.", "known_errors": "This method missed our own marks against measurements. In r²SCAN+rVV10, dimers' binding on metals had a median error of 47% (0.09 eV; always guessing the measured median gives 34%), too strong in 6 of 14, with the right sign in 10 of 11 changes over 0.1 eV. Lone atoms' binding, nearly all on metals, had a median error of 26% (0.53 eV; always guessing the measured median gives 15%), too strong in 21 of 26, with the right sign in 48 of 62 changes over 0.1 eV. Whether the flat cluster of six is the lower gave the observed wetting in 50 of 59 pairs, and wrongly said 'wets' in 9 and 'does not wet' in 0, while guessing that metals alone are wetted gets 50. No nitride, silica or passivated face was among these. A search of twice the effort from another seed, on 25 random pairs of this sort, ended over 0.1 eV lower for 8 of 129 structures and as much higher for 1 (by at most 1.2 eV, or 11% of that one's binding against free atoms). It found 6 forms that the first hadn't, and missed 3. With a denser mesh (and a metal one layer thicker) or a wider sheet, the binding per atom of 12 clusters of four against free atoms moved by at most 0.09 eV (2%). Heaped less flat moved by at most 0.11 eV (10% of its mean size), but for one case whose new search missed the lowest heap, by 2.0 eV.", "doubts": ["Some of these results are doubtful; see the notes after them."], "energies_eV": {"heaped less flat, for the whole cluster (positive if flat is lower)": {"r²SCAN+rVV10": -0.1, "PBEsol": -0.33, "rev-vdW-DF2": -0.16}, "binding per atom, against lone adatoms": {"r²SCAN+rVV10": 1.1, "PBEsol": 1.01, "rev-vdW-DF2": 0.91}, "binding of the last atom, against a lone adatom": {"r²SCAN+rVV10": 1.46, "PBEsol": 1.36, "rev-vdW-DF2": 1.12}, "energy per atom over the bulk metal": {"r²SCAN+rVV10": 1.63, "PBEsol": 1.56, "rev-vdW-DF2": 1.37}, "binding per atom, against free atoms": {"r²SCAN+rVV10": 2.11, "PBEsol": 2.25, "rev-vdW-DF2": 1.98}, "binding against two clusters, of 3 and 2 atoms": {"r²SCAN+rVV10": 2.53, "PBEsol": 2.7, "rev-vdW-DF2": 2.29}}, "agreement_on_the_sign": {"heaped less flat, for the whole cluster (positive if flat is lower)": "all 3 methods agree", "binding per atom, against lone adatoms": "all 3 methods agree"}, "structures_in_r²SCAN+rVV10": {"surface_cell_ang": [[13.2, 0.0], [6.6, 11.43]], "flat": {"shape": "planar", "raised_atoms": 0, "distances_between_neighbours_ang": [2.58, 2.59, 2.62, 2.67, 2.69, 2.7, 2.78], "each_atom's_nearest_in_the_slab_ang": ["Se 2.95", "Se 2.89", "Se 2.69", "Se 2.56", "Se 2.69"], "heights_over_the_clean_slab's_highest_atom_but_H_ang": [2.89, 2.78, 2.65, 2.5, 2.66], "largest_move_of_a_slab_atom_but_H_ang": 0.06, "bader_charge_e": 0.96, "atoms'_Hirshfeld_moments_muB": [-0.1, 0.4, 0.1, 0.1, 0.0], "moment_of_the_cell_muB": 1.0, "highest_filled_and_lowest_empty_level_on_the_mesh_from_the_vacuum_eV": [-4.36, -4.03], "binding_within_the_cluster_lifted_off_and_frozen_eV": 9.11, "binding_of_that_frozen_cluster_to_the_slab_eV": 1.33, "distance_to_its_periodic_image_ang": 7.9, "atoms_from_its_middle_ang": ["Al 2.66 -0.91 0.19", "Al -2.60 -0.83 0.09", "Al 1.26 1.35 -0.05", "Al 0.00 -1.03 -0.20", "Al -1.32 1.42 -0.04"], "nearest_slab_atoms_ang": ["Se -0.05 -1.23 -2.75", "Se 1.59 1.64 -2.70", "Se -1.69 1.64 -2.70", "Se -3.33 -1.21 -2.68", "Se 3.23 -1.21 -2.69"]}, "heaped": {"shape": "three-dimensional", "raised_atoms": 1, "distances_between_neighbours_ang": [2.54, 2.54, 2.64, 2.65, 2.67, 2.85, 2.86, 2.92], "each_atom's_nearest_in_the_slab_ang": ["Se 2.77", "Se 2.61", "Se 3.40", "Se 4.74", "Se 2.80"], "heights_over_the_clean_slab's_highest_atom_but_H_ang": [2.54, 2.53, 2.89, 4.39, 2.73], "largest_move_of_a_slab_atom_but_H_ang": 0.04, "bader_charge_e": 0.77, "atoms'_Hirshfeld_moments_muB": [0.2, 0.0, 0.0, 0.2, 0.1], "moment_of_the_cell_muB": 1.0, "highest_filled_and_lowest_empty_level_on_the_mesh_from_the_vacuum_eV": [-4.25, -3.93], "binding_within_the_cluster_lifted_off_and_frozen_eV": 9.09, "binding_of_that_frozen_cluster_to_the_slab_eV": 1.44, "distance_to_its_periodic_image_ang": 9.2, "atoms_from_its_middle_ang": ["Al -0.83 1.84 -0.48", "Al 1.79 0.55 -0.49", "Al -1.73 -0.85 -0.13", "Al 0.07 0.35 1.38", "Al 0.70 -1.89 -0.29"], "nearest_slab_atoms_ang": ["Se 1.73 1.02 -3.05", "Se -1.56 1.03 -3.03", "Se 0.09 -1.83 -3.02", "Se 0.08 3.89 -3.01", "Se -3.21 -1.83 -3.02"]}}, "lone_adatom": {"binding_against_the_free_atom_eV": {"r²SCAN+rVV10": 1.0, "PBEsol": 1.24, "rev-vdW-DF2": 1.07}, "in_r²SCAN+rVV10": {"each_atom's_nearest_in_the_slab_ang": ["Se 2.66, Se 2.68, Se 3.05"], "heights_over_the_clean_slab's_highest_atom_but_H_ang": [2.01], "largest_move_of_a_slab_atom_but_H_ang": 0.05, "bader_charge_e": 0.71, "atoms'_Hirshfeld_moments_muB": [0.2], "moment_of_the_cell_muB": 1.0, "highest_filled_and_lowest_empty_level_on_the_mesh_from_the_vacuum_eV": [-3.65, -3.43]}}, "free_atom's_unpaired_electrons": {"r²SCAN+rVV10": 1.0, "PBEsol": 1.0, "rev-vdW-DF2": 1.0, "HSE06+D3(BJ)": 1.0}, "bulk_metal_cohesive_energy_eV": {"r²SCAN+rVV10": 3.74, "PBEsol": 3.81, "rev-vdW-DF2": 3.35}, "clean_slab_in_r²SCAN+rVV10": {"band_edges_from_the_vacuum_on_a_3x3_mesh_through_Gamma_eV": [-5.35, -3.64]}, "other_runs": "Those of the lone adatom, the clean slab and the other references are in this pair's record of two atoms, and each smaller cluster's in its own.", "notes_on_the_results": {"doubts": ["The program questioned the state or energy of the lone adatom in r²SCAN+rVV10 (unconfirmed_state), the lone adatom in HSE06+D3(BJ) (dispersion_reference_change, unconfirmed_state) and the heaped cluster in r²SCAN+rVV10 (unconfirmed_state)."]}, "run_times": ["relaxations with a learned potential, and not DFT, 5 runs (53 atoms): 1 to 17 s each on one shared H100.", "search for a cluster's structures on the learned potential PET-MAD-S v1.6.0 (53 atoms): 248 s on 8 vCPUs (AMD EPYC).", "search for a cluster's structures on the learned potential PET-OMat-S v1.0.0 (53 atoms): 143 s on 8 vCPUs (Intel Xeon).", "r²SCAN+rVV10 points of a first look at a cluster, in the DFT code, 8 runs (53 atoms): 84 to 367 s each on 8 vCPUs (AMD EPYC, Intel Xeon).", "r²SCAN+rVV10 points of a first look at a cluster (first steps chosen on PET-MAD-S v1.6.0, corrected to them), in the DFT code, 8 runs (53 atoms): 92 to 217 s each on 8 vCPUs (AMD EPYC, Intel Xeon).", "r²SCAN+rVV10 points of a first look at a cluster (first steps chosen on PET-OMat-S v1.0.0, corrected to them), in the DFT code, 6 runs (53 atoms): 110 to 202 s each on 8 vCPUs (AMD EPYC).", "r²SCAN+rVV10 points that relax a cluster (first steps chosen on PET-OMat-S v1.0.0, corrected to them), in the DFT code, 2 runs (53 atoms): 304 to 1,034 s each on 8 vCPUs (Intel Xeon).", "r²SCAN+rVV10 points that relax a cluster (first steps chosen on PET-MAD-S v1.6.0, corrected to them), in the DFT code, 2 runs (53 atoms): 267 to 938 s each on 8 vCPUs (AMD EPYC, Intel Xeon).", "r²SCAN+rVV10 points that relax a cluster, in the DFT code, 4 runs (53 atoms): 364 to 632 s each on 8 vCPUs (AMD EPYC, Intel Xeon).", "r²SCAN+rVV10 points that relax a cluster, with the search for lower states (first steps chosen on PET-OMat-S v1.0.0, corrected to them), in the DFT code, 2 runs (53 atoms): 745 to 3,931 s each on 16 vCPUs (Intel Xeon).", "r²SCAN+rVV10 points that relax a cluster, with the search for lower states, in the DFT code (53 atoms): 1,199 s on 16 vCPUs (AMD EPYC).", "PBEsol points that relax a cluster, with the search for lower states (first steps chosen on PET-OMat-S v1.0.0, corrected to them), in the DFT code (53 atoms): 1,304 s on 16 vCPUs (Intel Xeon).", "rev-vdW-DF2 points that relax a cluster, with the search for lower states (first steps chosen on PET-OMat-S v1.0.0, corrected to them), in the DFT code (53 atoms): 187 s on 16 vCPUs (AMD EPYC).", "r²SCAN+rVV10 single points of a cluster lifted off its slab, with the search for lower states, in the DFT code, 2 runs (5 atoms): 55 to 127 s each on 8 vCPUs (AMD EPYC).", "PBEsol points that relax a cluster, with the search for lower states, in the DFT code (53 atoms): 210 s on 16 vCPUs (AMD EPYC).", "rev-vdW-DF2 points that relax a cluster, with the search for lower states, in the DFT code (53 atoms): 668 s on 16 vCPUs (Intel Xeon Platinum 8259CL)."]}